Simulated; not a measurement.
{"material": "R-3 CaPtF₆(01-12) on I-42d AgAlTe₂(101)", "family": "junctions of semiconductors and insulators", "design": {"substrate": "AgAlTe2", "film": "CaPtF6", "fit": 1}, "method": "One abrupt interface between two stoichiometric slabs in vacuum, at 0 K, with the film strained to the substrate. Indices are on the axes of each space group's standard setting. Each crystal was relaxed beforehand in r²SCAN+rVV10 in VASP. The learned potential PET-MAD ranked its faces and endings, and with D3 chose the arrangement, and but for magnetic metals and some other magnets set the film's thinning and inner displacements and each slab's far face, which DFT holds as they are. r²SCAN+rVV10 in our DFT code (PAW, 480 eV, dipole correction) relaxed up to 6 Å on each side of the interface, and the same atoms of each slab alone, for up to three pairs of endings. The values are those of the pair with the highest work of separation less the cost of its two cuts, which is the potential's less what the bare slabs gain in DFT. Band edges are those of the unstrained bulk crystals in HSE06, plus any spin–orbit shift from r²SCAN in VASP, lined up by the atoms' potentials in each slab's middle, and followed to the interface along any field there.", "check_against_measurements": {"summary": "The valence offsets were compared with published measurements on 103 pairs, whatever face was measured, and the conduction offsets on 40, many of them derived from measured gaps. They were 0.91 and 0.93 eV off (root mean square). Half of the valence offsets were within 0.38 eV, but 19 missed by over 1 eV, and the worst by 3.9 eV. Sorted afterwards, those with a face that is said to be made neutral by a partly filled plane, or with a warning of a field, did no better than predicting no change, and those with a gap of over 6 eV were about 1.2 eV off. The work and the dipole are unchecked. About a fifth of the library was added after this comparison: most of its magnets, ordered alloys and semimetals, every crystal of over 24 atoms, and those with Pr, Nd or a noble gas.", "properties": {"valence offset": {"bar": "missed, with a mean error in a change of 0.92 eV, against a bar of 0.35 and 1.76 for predicting no change", "least_change_taken_as_resolved": "0.95 eV"}, "conduction offset": {"bar": "missed, with a mean error in a change of 0.70 eV, against a bar of 0.35 and 1.42 for predicting no change", "least_change_taken_as_resolved": "0.95 eV"}}}, "known_limit": "Our DFT code often warns that a k-mesh, which is shifted off Γ, lacks the crystal's symmetry. For 107 bulk crystals with that warning, the HSE06 gaps were within 0.1 eV of VASP's. Its effect on the slabs is untested.", "warnings": ["Nothing tests how far the two crystals would react in time, or whether this interface could be grown. Other faces, endings or oxygen contents can give very different values."], "caution": "Some of these results are doubtful; see the notes after them.", "substrate": {"formula": "AgAlTe2", "space_group": "I-42d", "lattice_lengths_A": [6.338, 6.338, 12.03], "face": "(101)", "cells_in_the_ending": 1, "outer_planes_before_relaxing": "Te, Al at 0.6 Å, Te at 1.3 Å, Al at 2.0 Å", "on_the_relaxed_bare_face": "each element's outermost atom lies at a depth of 0.0 Å for Te, 1.3 Å for Al and 3.2 Å for Ag", "hse06_gap_eV": 1.96, "r2scan_rvv10_gap_without_spin_orbit_coupling_eV": 1.71, "spin_orbit_coupling_included": true, "bare_ionisation_energy_eV": 5.55, "bare_electron_affinity_eV": 3.58}, "film": {"formula": "CaPtF6", "space_group": "R-3", "lattice_lengths_A": [5.068, 5.068, 14.946], "face": "(01-12)", "cells_in_the_ending": 1, "outer_planes_before_relaxing": "F, F₂ at 1.1 Å, CaPt at 1.7 Å, F₂ at 2.4 Å", "on_the_relaxed_bare_face": "each element's outermost atom lies at a depth of 0.0 Å for F, 1.7 Å for Pt and 1.7 Å for Ca", "note": "The lattice lengths are the unstrained crystal's, and the bare levels the strained film's.", "hse06_gap_eV": 4.65, "r2scan_rvv10_gap_without_spin_orbit_coupling_eV": 3.16, "spin_orbit_coupling_included": true, "bare_ionisation_energy_eV": 9.18, "bare_electron_affinity_eV": 4.53}, "fit": "3 cells of CaPtF₆(01-12) on 2 of AgAlTe₂(101), with [2-201] along [11-1], in 86.2 Å² and 184 atoms; the film is strained by +0.6% and −2.5% in the plane and +1.2% along its normal", "values": {"valence_offset_eV": -3.07, "conduction_offset_eV": -0.39, "work_of_separation_J_per_m2": 0.83, "shortest_distance_across_A": 1.7, "interface_dipole_eV": 0.56, "alignment": "staggered (type II), with the lower conduction edge in CaPtF₆ and the higher valence edge in AgAlTe₂"}, "standard_errors": {}, "definitions": {"valence_offset_eV": "The film's valence edge less the substrate's.", "conduction_offset_eV": "The film's conduction edge less the substrate's.", "work_of_separation_J_per_m2": "The energy to part the interface into two relaxed slabs, with the film still strained.", "shortest_distance_across_A": "The shortest distance between an atom of the substrate and one of the film.", "interface_dipole_eV": "How far joining raises the film's levels against the substrate's, from where a common vacuum level puts them."}, "search": ["the learned potential PET-MAD, with D3's dispersion, relaxed 32 placings of 2 pairs of endings, and has a work of separation of 0.82 J/m² for this one", "AgAlTe₂ ends, before relaxing and in one cell of its face, in Te, Al at 0.6 Å, Te at 1.3 Å, Al at 2.0 Å", "CaPtF₆ ends, before relaxing and in one cell of its face, in F, F₂ at 1.1 Å, CaPt at 1.7 Å, F₂ at 2.4 Å"], "other_endings": ["in the same DFT with AgAlTe₂ ending in Ag, Te at 0.7 Å, Ag at 1.4 Å, Te at 2.2 Å, which ranks 0.53 J/m² behind: valence offset −3.65 eV, conduction offset −0.97 eV, dipole +0.09 eV and work of separation 0.30 J/m², with a bare ionisation energy of 5.44 eV for AgAlTe₂ and F–Ag nearest across (its joined cell's furthest atom, of Ag, moved 1.26 Å; less sure, for a rearranged joined cell and a rearranged bare slab)"], "bonding": "shortest distance across 1.70 Å (F–Al, the film's atom first); contacts within 1.17 times their covalent radii and 0.7 Å of both atoms' shortest: F–Al 2.3 per nm² at 1.70–1.81 Å", "structure": {"cell_A": [[-3.169, 6.799, 0.0], [-9.507, -6.799, 0.0], [0.0, 0.0, 56.0]], "symbols": "Ag Te Ag Te Al Te Al Te Ag Te Ag Te Al Te Al Te Ag Te Ag Te Al Te Al Te Ag Te Ag Te Al Te Al Te Ag Te Ag Te Al Te Al Te Ag Te Ag Te Al Te Al Te Ag Te Ag Te Al Te Al Te Ag Te Ag Te Al Te Al Te F F F Ca Pt F F F F F F Ca Pt F F F F F F Ca Pt F F F F F F Ca Pt F F F F F F Ca Pt F F F F F F Ca Pt F F F F F F Ca Pt F F F F F F Ca Pt F F F F F F Ca Pt F F F F F F Ca Pt F F F F F F Ca Pt F F F F F F Ca Pt F F F F F F Ca Pt F F F F F F Ca Pt F F F F F F Ca Pt F F F", "substrate_atoms": 64, "positions_from_the_learned_potential_A": [[-9.74, -4.37, 8.19], [-2.22, 3.92, 7.37], [-9.89, -1.52, 8.84], [-4.59, 1.1, 9.3], [-3.08, 3.26, 9.72], [-7.75, -1.51, 10.54], [-9.49, -6.19, 11.22], [-1.57, 2.61, 11.79], [-9.51, -2.06, 12.62], [-4.88, 0.01, 13.32], [-3.17, 2.07, 14.02], [-7.92, -2.6, 14.84], [-3.17, 6.21, 15.43], [-1.46, 1.48, 16.13], [-9.51, -3.25, 16.83], [-11.09, -1.24, 17.42], [-3.17, 0.89, 18.23], [-4.88, 2.96, 18.93], [-3.17, 5.03, 19.63], [-1.58, 0.36, 20.45], [-9.51, -4.43, 21.03], [-10.96, -2.36, 21.73], [-9.51, -0.29, 22.44], [-4.75, 1.72, 23.02], [-3.23, 3.91, 23.84], [-8.03, -0.88, 24.5], [-9.5, -5.79, 25.19], [-1.54, 3.21, 25.9], [-9.5, -1.58, 26.61], [-4.73, 0.69, 27.54], [-3.26, 2.85, 27.84], [-7.75, -2.11, 28.44], [-6.57, 2.42, 8.19], [-5.39, -2.88, 7.37], [-3.55, -1.52, 8.84], [-10.93, 1.1, 9.3], [-6.25, -3.53, 9.72], [-4.58, 5.29, 10.54], [-6.32, 0.61, 11.22], [-7.91, 2.61, 11.79], [-3.17, -2.06, 12.62], [-11.22, 0.01, 13.32], [-9.51, 2.07, 14.02], [-4.75, 4.2, 14.84], [-6.34, -0.59, 15.43], [-7.79, 1.48, 16.13], [-6.34, 3.55, 16.83], [-4.75, -1.24, 17.42], [-9.51, 0.89, 18.23], [-8.05, -3.84, 18.93], [-6.34, -1.77, 19.63], [-7.92, 0.36, 20.45], [-6.34, 2.37, 21.03], [-4.62, -2.36, 21.73], [-3.17, -0.29, 22.44], [-7.92, -5.08, 23.02], [-6.28, -2.98, 23.95], [-1.87, -0.93, 24.56], [-6.27, 1.17, 25.3], [-7.91, 3.24, 26.18], [-3.29, -1.39, 26.81], [-11.1, 0.34, 27.34], [-6.57, -4.34, 27.95], [-4.57, 4.97, 28.47], [-5.09, 3.78, 48.63], [-1.53, -0.56, 47.62], [-4.74, -0.15, 47.52], [-2.9, 0.98, 46.83], [-6.6, -0.1, 46.95], [-6.34, 4.49, 46.38], [-6.39, -1.91, 46.28], [-5.97, 0.54, 45.18], [-2.9, 0.19, 44.78], [-4.6, -1.87, 43.78], [-5.72, 3.07, 43.64], [-5.99, -0.26, 43.07], [-2.29, 0.87, 43.07], [-4.14, 0.96, 42.48], [-2.08, -0.92, 42.35], [-7.0, 3.75, 41.31], [-5.96, -1.14, 40.99], [-5.6, 1.27, 39.95], [-3.53, -0.61, 39.82], [-1.69, 0.61, 39.23], [-5.38, -0.53, 39.24], [-5.12, 4.09, 38.65], [-5.17, -2.32, 38.52], [-4.81, 0.09, 37.48], [-1.65, -0.27, 37.16], [-3.41, -2.39, 36.12], [-6.62, -2.01, 35.99], [-4.79, -0.77, 35.44], [-1.07, 0.37, 35.41], [-2.93, 0.44, 34.81], [-6.15, 0.85, 34.56], [-5.68, 3.25, 33.7], [-4.71, -1.97, 33.52], [-4.43, 0.36, 32.36], [-2.37, -1.6, 31.98], [-0.52, -0.35, 32.12], [-4.29, -1.46, 31.67], [-6.2, -1.25, 31.31], [-7.3, 3.49, 31.05], [-3.98, -0.89, 29.86], [-7.2, -0.76, 48.63], [-6.81, 1.71, 47.62], [-6.85, -4.69, 47.52], [-5.01, -3.55, 46.83], [-8.71, -4.63, 46.95], [-8.46, -0.04, 46.38], [-11.67, 0.36, 46.28], [-8.09, -3.99, 45.18], [-8.18, 2.46, 44.78], [-9.88, 0.39, 43.78], [-7.84, -1.46, 43.64], [-8.11, -4.8, 43.07], [-7.58, 3.14, 43.07], [-6.26, -3.58, 42.48], [-7.36, 1.34, 42.35], [-9.11, -0.78, 41.31], [-8.07, -5.67, 40.99], [-7.71, -3.27, 39.95], [-8.81, 1.65, 39.82], [-6.97, 2.87, 39.23], [-7.5, -5.06, 39.24], [-7.23, -0.44, 38.65], [-10.45, -0.05, 38.52], [-6.92, -4.44, 37.48], [-6.93, 2.0, 37.16], [-8.69, -0.13, 36.12], [-11.9, 0.26, 35.99], [-10.09, 1.49, 35.46], [-6.36, 2.61, 35.42], [-8.22, 2.56, 34.8], [-8.27, -3.71, 34.65], [-7.93, -1.23, 33.67], [-10.53, 0.3, 32.97], [-6.94, -3.97, 32.05], [-8.03, 0.89, 31.89], [-6.03, 1.88, 32.04], [-9.89, 1.04, 31.31], [-8.6, -5.78, 30.77], [-9.66, -0.76, 30.61], [-9.16, 1.89, 29.54], [-9.32, -5.29, 48.63], [-8.92, -2.83, 47.62], [-2.63, 4.38, 47.52], [-10.29, -1.29, 46.83], [-4.49, 4.43, 46.95], [-1.06, 2.23, 46.38], [-4.27, 2.63, 46.28], [-3.86, 5.07, 45.18], [-10.29, -2.07, 44.78], [-2.49, 2.66, 43.78], [-0.44, 0.81, 43.64], [-3.88, 4.27, 43.07], [-9.69, -1.4, 43.07], [-11.54, -1.31, 42.48], [-9.47, -3.19, 42.35], [-1.72, 1.48, 41.31], [-3.84, 3.39, 40.99], [-3.49, 5.8, 39.95], [-10.93, -2.88, 39.82], [-9.08, -1.66, 39.23], [-3.27, 4.01, 39.24], [-9.35, -4.97, 38.65], [-3.05, 2.22, 38.52], [-2.69, 4.62, 37.48], [-9.05, -2.54, 37.16], [-1.29, 2.14, 36.12], [-4.51, 2.52, 35.99], [-2.69, 3.75, 35.45], [-8.48, -1.92, 35.42], [-10.34, -1.88, 34.81], [-3.94, 5.44, 34.49], [-10.0, -5.65, 33.72], [-2.71, 3.04, 33.12], [-2.6, 4.82, 31.13], [-9.99, -3.58, 31.62], [-8.22, -2.16, 31.71], [-2.36, 2.9, 31.23], [-4.24, 2.6, 30.81], [-2.05, 0.99, 31.22], [-2.09, 2.74, 29.21]], "relaxed_positions_A": [[-9.74, -4.37, 8.19], [-2.22, 3.92, 7.37], [-9.89, -1.52, 8.84], [-4.59, 1.1, 9.3], [-3.08, 3.26, 9.72], [-7.75, -1.51, 10.54], [-9.49, -6.19, 11.22], [-1.57, 2.61, 11.79], [-9.51, -2.06, 12.62], [-4.88, 0.01, 13.32], [-3.17, 2.07, 14.02], [-7.92, -2.6, 14.84], [-3.17, 6.21, 15.43], [-1.46, 1.48, 16.13], [-9.51, -3.25, 16.83], [-11.09, -1.24, 17.42], [-3.17, 0.89, 18.23], [-4.88, 2.96, 18.93], [-3.17, 5.03, 19.63], [-1.58, 0.36, 20.45], [-9.51, -4.43, 21.03], [-10.96, -2.36, 21.73], [-9.51, -0.29, 22.44], [-4.75, 1.72, 23.02], [-3.04, 3.78, 23.94], [-7.86, -0.82, 24.41], [-9.18, -5.99, 25.39], [-1.28, 3.08, 26.0], [-9.1, -1.79, 26.49], [-4.65, 1.05, 27.43], [-3.21, 3.2, 27.8], [-6.85, -2.5, 28.07], [-6.57, 2.42, 8.19], [-5.39, -2.88, 7.37], [-3.55, -1.52, 8.84], [-10.93, 1.1, 9.3], [-6.25, -3.53, 9.72], [-4.58, 5.29, 10.54], [-6.32, 0.61, 11.22], [-7.91, 2.61, 11.79], [-3.17, -2.06, 12.62], [-11.22, 0.01, 13.32], [-9.51, 2.07, 14.02], [-4.75, 4.2, 14.84], [-6.34, -0.59, 15.43], [-7.79, 1.48, 16.13], [-6.34, 3.55, 16.83], [-4.75, -1.24, 17.42], [-9.51, 0.89, 18.23], [-8.05, -3.84, 18.93], [-6.34, -1.77, 19.63], [-7.92, 0.36, 20.45], [-6.34, 2.37, 21.03], [-4.62, -2.36, 21.73], [-3.17, -0.29, 22.44], [-7.92, -5.08, 23.02], [-6.24, -3.03, 23.84], [-1.72, -0.96, 24.51], [-6.38, 1.35, 25.32], [-7.98, 3.73, 26.2], [-3.16, -0.99, 26.73], [-10.61, 0.07, 27.46], [-6.15, -5.03, 28.91], [-4.61, 5.23, 28.52], [-5.71, 3.58, 48.54], [-2.15, -0.76, 47.54], [-5.36, -0.35, 47.44], [-3.51, 0.78, 46.74], [-7.22, -0.3, 46.86], [-6.96, 4.3, 46.29], [-7.0, -2.1, 46.2], [-6.59, 0.34, 45.1], [-3.51, -0.0, 44.7], [-5.22, -2.07, 43.7], [-6.34, 2.88, 43.56], [-6.61, -0.46, 42.98], [-2.91, 0.67, 42.98], [-4.76, 0.76, 42.4], [-2.7, -1.12, 42.27], [-7.62, 3.55, 41.23], [-6.57, -1.34, 40.9], [-6.22, 1.07, 39.86], [-4.15, -0.81, 39.73], [-2.3, 0.41, 39.15], [-6.0, -0.72, 39.15], [-5.74, 3.9, 38.57], [-5.78, -2.51, 38.44], [-5.42, -0.11, 37.4], [-2.27, -0.47, 37.07], [-4.02, -2.59, 36.03], [-7.24, -2.2, 35.9], [-5.39, -0.98, 35.35], [-1.7, 0.18, 35.35], [-3.56, 0.27, 34.81], [-6.81, 0.6, 34.63], [-6.36, 2.92, 33.54], [-5.18, -1.94, 33.37], [-4.85, 0.6, 32.37], [-2.73, -1.31, 32.08], [-0.61, -0.06, 31.89], [-4.62, -1.19, 31.64], [-6.53, -0.99, 31.18], [-7.63, 3.81, 30.9], [-4.23, -0.45, 29.92], [-7.82, -0.95, 48.54], [-7.43, 1.51, 47.54], [-7.47, -4.88, 47.44], [-5.63, -3.75, 46.74], [-9.33, -4.83, 46.86], [-9.07, -0.24, 46.29], [-12.29, 0.16, 46.2], [-8.7, -4.19, 45.1], [-8.8, 2.26, 44.7], [-10.5, 0.2, 43.7], [-8.45, -1.66, 43.56], [-8.72, -4.99, 42.98], [-8.19, 2.94, 42.98], [-6.87, -3.77, 42.4], [-7.98, 1.15, 42.27], [-9.73, -0.98, 41.23], [-8.69, -5.87, 40.9], [-8.33, -3.46, 39.86], [-9.43, 1.46, 39.73], [-7.59, 2.68, 39.15], [-8.11, -5.25, 39.15], [-7.85, -0.64, 38.57], [-11.06, -0.25, 38.44], [-7.54, -4.64, 37.4], [-7.55, 1.8, 37.07], [-9.31, -0.32, 36.03], [-12.52, 0.06, 35.9], [-10.72, 1.19, 35.14], [-6.98, 2.4, 35.32], [-8.84, 2.42, 34.74], [-8.87, -3.87, 34.59], [-8.5, -1.35, 33.67], [-11.32, 0.4, 33.11], [-7.25, -3.85, 31.72], [-8.38, 0.98, 31.91], [-6.43, 1.97, 31.43], [-10.16, 1.12, 31.08], [-8.84, -5.67, 30.41], [-9.84, -0.75, 30.52], [-7.65, 1.69, 29.23], [-9.93, -5.48, 48.54], [-9.54, -3.02, 47.54], [-3.24, 4.18, 47.44], [-10.91, -1.48, 46.74], [-5.11, 4.24, 46.86], [-1.68, 2.03, 46.29], [-4.89, 2.43, 46.2], [-4.48, 4.88, 45.1], [-10.91, -2.27, 44.7], [-3.11, 2.46, 43.7], [-1.06, 0.61, 43.56], [-4.5, 4.07, 42.98], [-10.31, -1.59, 42.98], [-12.16, -1.51, 42.4], [-10.09, -3.38, 42.27], [-2.34, 1.29, 41.23], [-4.46, 3.19, 40.9], [-4.1, 5.6, 39.86], [-11.54, -3.08, 39.73], [-9.7, -1.85, 39.15], [-3.89, 3.81, 39.15], [-9.96, -5.17, 38.57], [-3.67, 2.02, 38.44], [-3.31, 4.43, 37.4], [-9.66, -2.73, 37.07], [-1.91, 1.94, 36.03], [-5.13, 2.33, 35.9], [-3.3, 3.54, 35.31], [-9.09, -2.11, 35.35], [-10.94, -2.04, 34.78], [-4.6, 5.21, 34.55], [-10.73, -5.79, 33.68], [-3.06, 2.98, 33.08], [-2.74, 4.92, 31.32], [-10.19, -3.57, 31.67], [-8.47, -2.06, 31.64], [-2.57, 3.01, 31.22], [-4.44, 2.81, 30.74], [-2.32, 1.11, 31.06], [-2.13, 3.04, 29.25]], "largest_force_eV_per_A": 0.062}, "notes_on_the_results": {"warnings": ["The joined cell has rearranged, moving an atom of Te in AgAlTe₂ by 1.3 Å and an atom of F in CaPtF₆ by 1.9 Å, and another search could end elsewhere.", "The crystals have begun to react or mix, and the values include that. These atoms have lost at least half of their shortest bonds to their own crystal, and are bonded to the other: 1 F of CaPtF₆ (from Pt to Al)."]}, "run_times": ["structure search with the learned potential PET-MAD and D3 (184 atoms): 457 s on 16 vCPUs (Intel Xeon).", "r²SCAN+rVV10 potentials and edges of a bulk crystal in our DFT code, 2 runs (8 atoms): 5 to 10 s each on 16 vCPUs (AMD EPYC, Intel Xeon).", "HSE06 band edges of a bulk crystal in our DFT code, 2 runs (8 atoms): 7 to 17 s each on 16 vCPUs (AMD EPYC).", "r²SCAN+rVV10 relaxation of a slab in our DFT code, 6 runs (64 to 184 atoms): 72 to 1,407 s each on 16 vCPUs (AMD EPYC, Intel Xeon).", "r²SCAN+rVV10 single point of a slab in our DFT code, 5 runs (64 to 184 atoms): 50 to 799 s each on 16 vCPUs (Intel Xeon)."]}